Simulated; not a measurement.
{"formula": "Tl3RuO7", "space_group": "Pbam", "property": "Bader charges", "method": {"name": "r²SCAN, with Bader's analysis of the density", "program": "our DFT code", "known_error": "In our tests on over 100 crystals, our DFT code's and VASP's mean charges of an element differed by 0.01 e in the median, and by about 0.3 e at most, in perchlorates, where our DFT code's match a calculation with all the electrons."}, "notes": ["Sites are numbered by element in the order of the structure's list, and are given only where an element's atoms differ by 0.05 e or more.", "A Bader charge is not an oxidation state: in a salt it's usually smaller, and in an alloy it also counts how the atoms share the space.", "Our own script averages the atoms' charges, and gives any maximum of the density on a bond between two like atoms of a non-metal or metalloid to those atoms.", "Electrons between the atoms, as in an electride, count as an atom's unless the density has a maximum there.", "The values leave out spin–orbit coupling.", "The remaining notes are on the crystal's structure and ground state.", "Without a U, r²SCAN can turn an insulating oxide or halide with moments into a metal.", "The magnetic orders were compared without spin–orbit coupling, which is strong on Ru, and can change which is lowest.", "r²SCAN can give a metal moments that are too large, or that the real one lacks, and can choose the wrong order."], "values": {"mean_charges_e": {"Tl": 1.63, "Ru": 2.19, "O": -1.01}, "charges_of_unlike_sites_e": {"O1": -0.93, "O2": -1.02, "O3": -1.03, "O4": -1.03}, "mean_basin_volumes_Å3": {"Tl": 16.1, "Ru": 9.6, "O": 12.4}}, "structure": {"cell": {"a": 7.468, "b": 10.578, "c": 3.666}, "sites": [["Tl", "2a", 0, 0, 0], ["Tl", "4h", 0.229, 0.2397, 0.5], ["Ru", "2c", 0, 0.5, 0], ["O", "2d", 0, 0.5, 0.5], ["O", "4g", 0.1418, 0.3478, 0], ["O", "4g", 0.2254, 0.6027, 0], ["O", "4h", 0.0343, 0.8662, 0.5]], "relaxed_in": "r²SCAN", "starting_structure": "a guess, made by putting other elements into another crystal's structure, and relaxing or resizing it with learned potentials"}, "ground_state": {"method": "r²SCAN", "program": "our DFT code", "energy_above_hull_meV_per_atom": 0, "magnetic_order": "antiferromagnetic"}, "run_times": {"this_property": ["Our DFT code, r²SCAN single point with Bader charges (44 atoms, 150 k-points, spin-polarised): 1.9 min on 16 vCPUs (Intel Xeon)."]}}